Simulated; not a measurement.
{"formula": "Mg4IrCu", "space_group": "I422", "property": "plasma frequency and Fermi velocity", "method": {"name": "r²SCAN", "program": "The DFT code and BoltzTraP2 26.3.1", "known_error": "In our tests on 28 metals, its plasma frequencies missed the measured ones by 13% in the median and were mostly too high, most of all in the magnets Fe and FeSn, at 1.7 and 2.6 times the measured."}, "notes": ["BoltzTraP2 interpolated the bands from 9126 irreducible k-points. The sums over the Fermi surface are at 300 K, without spin–orbit coupling. The plasma frequency is Drude's, unscreened. All electrons are taken to have one mean free path λ, which isn't calculated. Correlations that make electrons heavier are left out."], "values": {"plasma_frequency_eV": 2.63, "rms_fermi_velocity_1e5_m_per_s": 5.11, "resistivity_times_mean_free_path_1e-16_ohm_m2": 39.0, "lowest_plasma_frequency_eV": 2.61, "highest_plasma_frequency_eV": 2.67, "resistivity_times_mean_free_path_along_best_axis_1e-16_ohm_m2": 37.8, "resistivity_times_mean_free_path_along_worst_axis_1e-16_ohm_m2": 41.4}, "structure": {"cell": {"a": 6.331, "c": 5.376}, "sites": [["Mg", "8j", 0.1774, 0.6774, 0.25], ["Ir", "2a", 0, 0, 0], ["Cu", "2b", 0, 0, 0.5]], "relaxed_in": "r²SCAN", "starting_structure": "a guess, made by putting other elements into another crystal's structure, and relaxing or resizing it with learned potentials"}, "ground_state": {"method": "r²SCAN", "program": "dft", "energy_above_hull_meV_per_atom": 0, "magnetic_order": "none"}, "notes_on_the_results": {"notes": ["The plasma frequency is 2.61 eV in the ab plane and 2.67 along c, with a root mean square of 2.63. On their own k-mesh, these sums have 0.18 states per eV and atom at the Fermi level.", "The resistivity times λ is 37.8 × 10⁻¹⁶ Ω m² in the ab plane and 41.4 along c, with a harmonic mean of 39.0."]}, "run_times": {"this_property": ["r²SCAN single point with band energies, 2 runs (6 atoms, 8×8×8 k-mesh): 14 s (bands at 75 k-points) and 18 s (bands at 180 k-points) on 4 vCPUs (AMD EPYC).", "r²SCAN single point with band energies, 13 runs (6 atoms, 8×8×8 k-mesh): from 12 s (bands at 453 k-points) to 40 s (bands at 2,282 k-points) on 16 vCPUs (AMD EPYC), summing to 4.9 min.", "BoltzTraP2, band interpolation and Boltzmann transport, 4 runs (6 atoms): from 6 s (4 bands, 75 irreducible k-points) to 14 s (5 bands, 1,183 irreducible k-points) on 4 vCPUs (Intel Xeon), summing to 38 s.", "BoltzTraP2, band interpolation and Boltzmann transport, 2 runs (6 atoms, 5 bands): 51 s (3,349 irreducible k-points) and 8.2 min (9,126 irreducible k-points) on 32 vCPUs.", "Together these used 6.2 vCPU-hours."]}}